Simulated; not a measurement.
{"title": "Diffusion of Ni through ZrSi₂, as an interstitial", "series": ["Guests in ZrSi₂, between the sites", "Ni in silicides, between the sites"], "method": "Plane-wave PAW DFT in our DFT code, in a neutral periodic cell of the ideal crystal, of fixed size, at 0 K, with no zero-point energy or spin–orbit coupling. The learned potential PET-MAD-S 1.6 proposed starting structures, and gives none of the values. r²SCAN relaxed them with quicker settings: a 2×2×2 k-mesh, a smearing of 0.2 eV, coarser grids, larger cores for a host's late metals, and plane waves that fade out around 390 eV. r²SCAN's energies are single points at those structures, on a 5×5×5 mesh (interpolated from a coarser one) with that cutoff at 510 eV and a search for lower electronic and magnetic states, and are extrapolated from a smearing of 0.1 eV to none. PBEsol, RPBE and optB86b-vdW gave single points on the coarse mesh, with spin only where r²SCAN has moments and with those structures stretched to each one's own lattice, and take r²SCAN's correction for the mesh.", "search": "The potential found 16 forms and tried 98 paths between them. r²SCAN then made 20 relaxations, screened the saddles that could matter by single points, and made 17 climbing-image elastic bands, from bent starts. No saddle's vibrations were calculated. The search lets the guest push out a host atom that stays near, but adds no other defect to the ideal crystal. This is diffusion through the perfect lattice, while in a real film grain boundaries are often much faster.", "definitions": "The migration barrier is the highest saddle of the lowest path found on which the guest can travel without end, over the defect's lowest form. The highest saddle over the guest's own element is the solution energy plus the barrier. The guest comes from face-centred cubic Ni, whose atoms' moments, in μB, are 0.7 in r²SCAN, 0.6 in PBEsol, 0.7 in RPBE and 0.6 in optB86b-vdW. A relaxation volume is by how much the defect would swell the crystal at a fixed shape (which the bulk modulus also assumes), and directions are on the conventional cell's three axes.", "known_errors": "Interstitials' barriers in compounds haven't been checked against measurements. In tests, a final mesh 1.6 times as dense moved 9 barriers by 0.01 eV on average (0.4% of their size, and 0.03 eV at most), and 21 vacancies' formation energies by 0.03 eV on average (1.4% of their size, and 0.13 eV at most). Cells of twice the size moved 14 barriers by 0.09 eV on average (3.0% of their size, and 0.39 eV at most), and 12 vacancies' formation energies by 0.07 eV on average (2.3% of their size, and 0.29 eV at most). VASP in our DFT code's place moved 7 barriers by 0.01 eV on average (0.3% of their size, and 0.02 eV at most), and 4 vacancies' formation energies by 0.01 eV on average (0.3% of their size, and 0.02 eV at most). The search can miss a lower path or form. Of 53 routes that a test searched again, twice as hard and with other potentials, 4 ended with a saddle or a resting form over 0.1 eV lower, and 2 with one that much higher, by up to 23% of the barrier. ", "host": {"name": "ZrSi₂", "structure": "ZrSi₂ type (C49)", "space_group": "Cmcm (63)", "r²SCAN lattice constants, Å": [3.688, 14.868, 3.666], "r²SCAN bulk modulus, GPa": 133, "supercell": "120 sites, at least 13.93 Å from their images", "formation energy, eV per atom": {"r²SCAN": -0.66, "PBEsol": -0.76, "RPBE": -0.63, "optB86b-vdW": -0.67}, "r²SCAN mean Bader charges, e": {"Zr": 1.44, "Si": -0.72}, "r²SCAN chemical potentials, in eV from the pure elements'": {"Zr-rich (where Si vacancies cost nothing)": {"Zr": -0.4, "Si": -0.79}, "Si-rich": {"Zr": -1.99, "Si": 0.0}}}, "values": {"migration barrier, eV": {"r²SCAN": 3.11, "PBEsol": 3.07, "RPBE": 2.88, "optB86b-vdW": 3.02}, "solution energy, eV": {"r²SCAN": -1.11, "PBEsol": -1.08, "RPBE": -0.94, "optB86b-vdW": -0.94}, "highest saddle over the guest's own element, eV": {"r²SCAN": 2.0, "PBEsol": 2.0, "RPBE": 1.94, "optB86b-vdW": 2.07}, "directions": "That barrier is for travel within the (0 1 0) plane or any equivalent.", "migration barrier in all three dimensions (an upper bound), eV": {"r²SCAN": 4.47, "PBEsol": 4.54, "RPBE": 4.24, "optB86b-vdW": 4.21}, "agreement": "r²SCAN, PBEsol, RPBE and optB86b-vdW put the migration barrier from 2.88 to 3.11 eV, a spread of 7% of r²SCAN's value."}, "rates": {"about": "Each is log₁₀ of a rate in s⁻¹, as ν exp(−E/kT) with that functional's energy. ν is 5.1 THz, the frequency in a sine-shaped well of the limiting hop's r²SCAN height, length and mass. That leaves out the entropy and the number of equivalent hops, which can add two or more decades, and an error of 0.1 eV is 0.75 decades at 400 °C.", "one interstitial's passages over the highest saddle": {"100 °C": {"r²SCAN": -29.3, "PBEsol": -28.8, "RPBE": -26.1, "optB86b-vdW": -28.1}, "400 °C": {"r²SCAN": -10.6, "PBEsol": -10.3, "RPBE": -8.8, "optB86b-vdW": -9.9}, "800 °C": {"r²SCAN": -1.9, "PBEsol": -1.7, "RPBE": -0.8, "optB86b-vdW": -1.5}}}, "the lowest form, in r²SCAN": {"form": "The guest lies off the sites, 2.01 Å from the nearest.", "guest's nearest atoms' distances, Å": {"Si": [2.22, 2.22, 2.23, 2.23, 2.23]}, "guest's Bader charge, e": -1.17, "guest's Bader volume, Å³": 13.6, "guest's moment, μB": 0.0, "relaxation volume, Å³": 8.4, "atoms around the guest (x y z from it, Å)": "Si 0.00 0.85 2.05; Si 0.00 0.85 -2.05; Si -2.05 0.87 0.00; Si 2.05 0.87 0.00; Si 0.00 -2.23 0.00; Zr -1.86 -1.32 1.85; Zr -1.86 -1.32 -1.85; Zr 1.86 -1.32 1.85; Zr 1.86 -1.32 -1.85; Zr 0.00 2.96 0.00"}, "the highest saddle, in r²SCAN": {"on a hop in which": "an atom of Si moves 1.57 Å", "guest's nearest atoms' distances, Å": {"Si": [2.18, 2.22, 2.36, 2.47, 2.68], "Zr": [2.76, 2.81]}, "guest's Bader charge, e": -0.79, "guest's Bader volume, Å³": 14.0, "guest's moment, μB": 0.0, "relaxation volume, Å³": 11.7, "atoms around the guest (x y z from it, Å)": "Si -0.26 -0.91 1.97; Si -1.92 0.51 0.99; Si 1.71 0.00 -1.63; Si -1.83 -0.02 -1.66; Si 1.91 0.08 1.88; Zr -0.10 2.18 -1.70; Zr 1.76 -2.18 0.19; Zr -1.94 -2.20 0.16; Zr -0.06 2.17 2.03; Si -0.08 -2.92 -1.66; Si 1.75 2.88 0.16"}, "path": {"about": "Energies here are r²SCAN's with the quicker settings, over form A, which is the lowest with the final ones. These hops can be repeated without end, and each round advances the guest by 3.67 Å along [0 0 1] on average.", "forms": {"A": {"energy, eV": 0.0, "form": "The guest lies off the sites, 2.01 Å from the nearest."}, "B": {"energy, eV": 2.72, "form": "The guest is on a site of Si, 0.17 Å from its centre. An atom of Si lies off the sites, 2.14 Å from the guest."}, "C": {"energy, eV": 3.01, "form": "The guest is on a site of Si, 0.22 Å from its centre. Empty or shared site: Si (2.8 Å from the guest). An atom of Si lies off the sites, 2.16 Å from the guest. An atom of Si lies off the sites, 2.17 Å from the guest."}, "D": {"energy, eV": 2.74, "form": "The guest is on a site of Si, 0.16 Å from its centre. An atom of Si lies off the sites, 2.15 Å from the guest."}}, "hops": [{"from": "A", "to": "B", "in which": "the guest moves 1.88 Å and an atom of Si moves 1.8 Å", "top, eV": 2.97}, {"from": "B", "to": "C", "in which": "an atom of Si moves 1.57 Å", "top, eV": 3.09}, {"from": "C", "to": "D", "in which": "an atom of Si moves 1.54 Å", "top, eV": 3.07}, {"from": "D", "to": "C", "in which": "an atom of Si moves 1.54 Å", "top, eV": 3.07}, {"from": "C", "to": "B", "in which": "an atom of Si moves 1.57 Å", "top, eV": 3.09}, {"from": "B", "to": "A", "in which": "the guest moves 1.88 Å and an atom of Si moves 1.8 Å", "top, eV": 2.97}]}, "run_times": ["r²SCAN relaxation of the perfect supercell, in our DFT code (120 atoms): 83 s on 16 vCPUs (AMD EPYC).", "r²SCAN single points at the full cutoff, on the fine mesh with a search for lower electronic states, and on the coarse mesh, in our DFT code, 7 runs (120 to 121 atoms): 32 to 38 s each on one H100.", "single points in PBEsol, RPBE, optB86b-vdW, in our DFT code, 2 runs (120 to 121 atoms): 12 to 34 s each on one H100.", "relaxations of a reference crystal or molecule in each functional, in our DFT code, 8 runs (1 to 8 atoms): 6 to 105 s each on 8 vCPUs (AMD EPYC, AMD EPYC 9755).", "a search for forms and paths with the learned potential PET-MAD-S 1.6, which only proposes structures (121 atoms): 2,559 s on 8 vCPUs (AMD EPYC).", "a stretch of the search for the lowest path, which is many r²SCAN relaxations and elastic bands, in our DFT code (121 atoms): 296 s on one H100."]}